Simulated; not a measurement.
{"series": "Pairs of Ta on a site of Zr with a defect on a site of O in monoclinic ZrO2, at the charge -1", "what_changes": "the partner", "about": "These values are gathered from the members' own records, and the series may have further members that aren't given here. A pair of members is compared in the methods that have both. The methods disagree on it if two put it in opposite orders, each by more than any stated margin, and it's otherwise too close to tell if one is within that margin. Signs are counted likewise. A percentage is null where the mean size is within the margin. Agreement between methods doesn't show that they're right.", "quantities": [{"quantity": "the relaxation volume with the Fermi level tied to the valence band's edge, in Å³", "methods_and_checks": ["Plane-wave PAW DFT, from supercells' stresses, with each method on its own lattice. Against measurements, and as a share of their mean size, HSE06 missed the volumes of 12 dopants in Si, Ge, GaAs and diamond by 20% on average, the pressure shifts of 16 levels in Si, Ge, GaAs and InP by 19%, and the traceless dipoles of 6 defects in Si and diamond by 26%, with every clear sign right. Most of those levels' shifts are largely the band's own. No other host was checked, and so no oxide or nitride."], "members": [{"member": "C on a site of O", "HSE06": 1.0, "DD-r²SCAN": 3.1, "r²SCAN": 2.9}, {"member": "N on a site of O", "HSE06": -0.5, "DD-r²SCAN": 1.6, "r²SCAN": 0.8}, {"member": "a vacancy of O", "HSE06": -4.3, "DD-r²SCAN": -3.8, "r²SCAN": -4.0}], "agreement": {"margin": 0.7, "all methods": {"on_each_member's_sign": {"agree": 2, "disagree": 0, "too_close_to_tell": 1}, "on_each_pair's_order": {"agree": 3, "disagree": 0}}, "DD-r²SCAN against HSE06": {"on_each_member's_sign": {"agree": 2, "disagree": 0, "too_close_to_tell": 1}, "on_each_pair's_order": {"agree": 3, "disagree": 0}, "mean_difference": 1.57, "mean_absolute_difference_as_percent_of_the_mean_size": 81.0, "mean_absolute_difference_in_changes_between_members_as_percent_of_their_mean_size": 30.2}, "r²SCAN against HSE06": {"on_each_member's_sign": {"agree": 2, "disagree": 0, "too_close_to_tell": 1}, "on_each_pair's_order": {"agree": 3, "disagree": 0}, "mean_difference": 1.17, "mean_absolute_difference_as_percent_of_the_mean_size": 60.3, "mean_absolute_difference_in_changes_between_members_as_percent_of_their_mean_size": 30.2}}}]}